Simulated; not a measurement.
{"property": "how strain changes a point defect's energies", "host": "3C-SiC", "formula": "SiC", "defect": "C on a site of Si paired with an interstitial H", "symbol": "C_Si–H_i", "method": "Plane-wave PAW DFT, in a supercell of 256 sites with one k-point away from Γ, Gaussian smearing of 0.01 eV and no symmetry, at 0 K and without vibrations, dispersion or spin–orbit coupling. Each charge starts from its own lowest site, structure and spin, which a search of many sites, rebonded shapes and random moves had found in r²SCAN and HSE06, without strain and with an older build. HSE06 relaxed the atoms to 0.005 eV/Å without strain, and to 0.01 at each strain of the series. DD-r²SCAN and r²SCAN each moved the atoms again, without strain. Each method has its own lattice and elastic constants, and its cutoff's middle is 510 eV in HSE06, 570 eV in DD-r²SCAN and 570 eV in r²SCAN. DD-r²SCAN is a dielectric-dependent global hybrid on r²SCAN, whose 15.3% of exact exchange is the inverse of r²SCAN's optical permittivity. G₀W₀ gives only the slope of the host's gap, on r²SCAN's orbitals and lattice and among 6×6×6 k-points. Each relaxed cell was searched for lower electronic states, with an open shell's net spin held. A strained one starts from the unstrained structure and magnetic order, so another form may come lower under strain. Dipoles come from the stress less the perfect supercell's, averaged over the defect's own symmetry. Charged formation energies have Kumagai and Oba's correction, with r²SCAN's static permittivity and its slope in the strain. Their dipoles take the band edge's own slope, in place of the program's estimated offset.", "known_error": "Against measurements, and as a share of their mean size, HSE06 missed the volumes of 12 dopants in Si, Ge, GaAs and diamond by 20% on average, the pressure shifts of 16 levels in Si, Ge, GaAs and InP by 19%, and the traceless dipoles of 6 defects in Si and diamond by 26%, with every clear sign right. Most of those levels' shifts are largely the band's own. No other host was checked, and so no oxide or nitride.", "definitions": "Strain and stress are positive in tension. The conventional cell's a lies along x and its b in the plane of x and y, and tensors are listed as xx, yy, zz, yz, xz and xy. The elastic dipole is minus the formation energy's slope in the strain, with the atoms' chemical potentials fixed. The relaxation volume is that energy's slope in the pressure, where 1 Å³ is 6.24 meV/GPa. It's the crystal's change of volume at a fixed number of sites. An atom's listed neighbours are only its nearest, and may leave out bonds that are over about a tenth longer. A charged defect's values depend on where its electrons go, and have the Fermi level tied to the valence band's top unless they name the conduction band. Where a strain splits either edge, dipoles and slopes take its mean, while the series takes the highest valence state and the lowest conduction one. Under biaxial strain the crystal is a film on the named plane with a free face, and under uniaxial stress a bar along the named direction with free sides, both by linear elasticity. Slopes are for the printed orientation under each equivalent plane or direction. The series takes at each sign the one that lowers the energy most, as if the defect could turn. Each charge is oriented and turned by itself, so the difference of two charges' printed slopes needn't be a level's.", "notes": [], "host_crystal": {"space_group": "F-43m", "a_b_c_Å": {"HSE06": [4.349, 4.349, 4.349], "DD-r²SCAN": [4.344, 4.344, 4.344], "r²SCAN": [4.357, 4.357, 4.357]}, "volume_per_atom_Å3": {"HSE06": 10.28, "DD-r²SCAN": 10.25, "r²SCAN": 10.34}, "bulk_modulus_GPa": {"HSE06": 232, "DD-r²SCAN": 235, "r²SCAN": 226}, "elastic_constants_in_HSE06_GPa": {"C11": 416, "C12": 140, "C44": 259}, "band_gap_eV": {"HSE06": 2.22, "DD-r²SCAN": 2.6, "r²SCAN": 1.72}, "gap_under_pressure_meV_per_GPa": {"HSE06": -2.6, "DD-r²SCAN": -1.9, "r²SCAN": -2.8, "G₀W₀": -0.7}, "dipole_to_add_per_unit_charge_for_the_conduction_band_in_HSE06_eV": [-0.6, -0.6, -0.6, 0.0, 0.0, 0.0]}, "states": [{"charge": 1, "net_spin_μB": 0, "structure_in_HSE06": {"point_group_within_0.04_Å": "3m", "in_words": "One H lies between the sites, with 1 C at 1.08 Å. One C has 3 C at 1.53 Å and 1 H at 1.62 Å, and lies 0.55 Å from a site of Si, which in the perfect crystal has 4 neighbours at a mean 1.88 Å.", "nearest_atoms_Å": ["C -0.47 -0.47 -0.47", "H 0.47 0.47 0.47", "C 1.09 1.09 1.09", "C -1.15 -1.15 0.72", "C 0.72 -1.15 -1.15", "C -1.15 0.72 -1.15"]}, "Bader_charges_and_volumes_in_HSE06": "H +0.01 e and 3.0 Å³; C +0.00 e and 7.1 Å³; the perfect host's C -2.86 e and 16.3 Å³; the perfect host's Si +2.86 e and 4.3 Å³", "elastic_dipole_eV": {"HSE06": [-5.4, -5.4, -5.4, 8.3, 8.3, 8.3], "DD-r²SCAN": [-5.3, -5.3, -5.3, 8.5, 8.5, 8.5], "r²SCAN": [-4.9, -4.9, -4.9, 8.1, 8.1, 8.1]}, "relaxation_volume_Å3": {"HSE06": -3.7, "DD-r²SCAN": -3.6, "r²SCAN": -3.5}, "relaxation_volume_with_the_Fermi_level_at_the_conduction_band_Å3": {"HSE06": -4.1, "DD-r²SCAN": -3.9, "r²SCAN": -4.0}, "slopes_of_the_formation_energy": {"meV_per_%_of_biaxial_strain": {"(0 0 1), (0 1 0), (1 0 0)": {"HSE06": 71, "DD-r²SCAN": 72, "r²SCAN": 67}}, "meV_per_%_of_strain_under_uniaxial_stress": {"[1 1 0], [0 1 1], [1 0 1]": {"HSE06": -41, "DD-r²SCAN": -42, "r²SCAN": -41}, "[1 -1 0], [1 0 -1], [0 1 -1]": {"HSE06": 116, "DD-r²SCAN": 117, "r²SCAN": 112}}}}, {"charge": 0, "net_spin_μB": 1, "structure_in_HSE06": {"point_group_within_0.04_Å": "3m", "in_words": "One H lies between the sites, with 1 C at 1.09 Å. One C has 3 C at 1.57 Å and 1 H at 1.65 Å, and lies 0.60 Å from a site of Si, which in the perfect crystal has 4 neighbours at a mean 1.88 Å. The largest moments, in μB, are 0.41 on C.", "nearest_atoms_Å": ["C -0.47 -0.47 -0.47", "H 0.47 0.47 0.47", "C 1.10 1.10 1.10", "C -1.15 -1.15 0.77", "C 0.77 -1.15 -1.15", "C -1.15 0.77 -1.15"]}, "Bader_charges_and_volumes_in_HSE06": "H +0.09 e and 2.8 Å³; C -0.11 e and 7.6 Å³", "elastic_dipole_eV": {"HSE06": [-4.6, -4.6, -4.6, 9.0, 9.0, 9.0], "DD-r²SCAN": [-4.3, -4.3, -4.3, 9.1, 9.1, 9.1], "r²SCAN": [-4.2, -4.2, -4.2, 8.9, 8.9, 8.9]}, "relaxation_volume_Å3": {"HSE06": -3.2, "DD-r²SCAN": -3.0, "r²SCAN": -3.0}, "slopes_of_the_formation_energy": {"meV_per_%_of_biaxial_strain": {"(0 0 1), (0 1 0), (1 0 0)": {"HSE06": 61, "DD-r²SCAN": 58, "r²SCAN": 57}}, "meV_per_%_of_strain_under_uniaxial_stress": {"[1 1 0], [0 1 1], [1 0 1]": {"HSE06": -53, "DD-r²SCAN": -55, "r²SCAN": -53}, "[1 -1 0], [1 0 -1], [0 1 -1]": {"HSE06": 117, "DD-r²SCAN": 116, "r²SCAN": 114}}}}], "levels": [{"transition": "(+1/0)", "above_the_valence_band_eV": {"HSE06": 1.47, "DD-r²SCAN": 1.54, "r²SCAN": 1.07}, "growth_of_its_distance_from_the_valence_band_meV_per_GPa": {"HSE06": 3, "DD-r²SCAN": 4, "r²SCAN": 3}, "growth_of_its_distance_from_the_conduction_band_meV_per_GPa": {"HSE06": -6, "DD-r²SCAN": -6, "r²SCAN": -6}}], "agreement_of_the_methods": "Each of the defect's volumes and slopes has 3 methods. Of the 11 that aren't close to zero, they agree on every sign, and their range is a median 5% of the largest size.", "series_in_HSE06": {"hydrostatic_pressure": {"volume_change_%": [-1.5, 0.0, 1.5], "pressure_GPa": [3.59, 0.0, -3.37], "band_gap_eV": [2.214, 2.224, 2.232], "charge_+1": {"change_in_formation_energy_meV": [-82, 0, 77], "the_same_at_the_conduction_band_meV": [-92, 0, 86], "mean_distance_from_H_to_its_1_nearest_C_Å": [1.078, 1.08, 1.081], "mean_distance_from_C_to_its_3_nearest_C_Å": [1.521, 1.527, 1.532]}, "charge_0": {"change_in_formation_energy_meV": [-71, 0, 66], "mean_distance_from_H_to_its_1_nearest_C_Å": [1.089, 1.09, 1.092], "mean_distance_from_C_to_its_3_nearest_C_Å": [1.562, 1.568, 1.576]}, "(+1/0)_above_the_valence_band_eV": [1.483, 1.472, 1.46]}, "biaxial_strain_on_(0 0 1)_unless_another_is_named": {"strain_%": [-2.0, -1.0, 0.0, 1.0, 2.0], "stress_GPa": [-9.89, -4.78, 0.0, 4.47, 8.65], "volume_change_per_unit_strain": 1.33, "band_gap_eV": [2.02, 2.123, 2.224, 2.052, 1.89], "rise_of_the_valence_top_beyond_its_mean_slope_meV": [89, 42, 0, 77, 153], "what_spin–orbit_coupling_would_add_to_that_rise_meV": [0, 0, 0, -4, -4], "charge_+1": {"change_in_formation_energy_meV": [-76, -35, 0, 142, 272], "the_same_at_the_conduction_band_meV": [-279, -135, 0, -29, -61], "mean_distance_from_H_to_its_1_nearest_C_Å": [1.076, 1.078, 1.08, 1.081, 1.082], "mean_distance_from_C_to_its_3_nearest_C_Å": [1.517, 1.522, 1.527, 1.532, 1.536]}, "charge_0": {"change_in_formation_energy_meV": [-138, -65, 0, 56, 105], "mean_distance_from_H_to_its_1_nearest_C_Å": [1.087, 1.089, 1.09, 1.092, 1.093], "mean_distance_from_C_to_its_3_nearest_C_Å": [1.556, 1.562, 1.568, 1.575, 1.581]}, "(+1/0)_above_the_valence_band_eV": [1.409, 1.441, 1.472, 1.386, 1.304]}, "uniaxial_stress_along_[1 1 0]_unless_another_is_named": {"strain_%": [-1.0, 0.0, 1.0], "stress_GPa": [-5.02, 0.0, 4.76], "volume_change_per_unit_strain": 0.7, "band_gap_eV": [2.122, 2.224, 2.128], "rise_of_the_valence_top_beyond_its_mean_slope_meV": [70, 0, 40], "what_spin–orbit_coupling_would_add_to_that_rise_meV": [-5, 0, -4], "charge_+1": {"direction": ["[1 -1 0]", null, "[1 1 0]"], "change_in_formation_energy_meV": [-48, 0, -6], "the_same_at_the_conduction_band_meV": [-149, 0, -102], "mean_distance_from_H_to_its_1_nearest_C_Å": [1.079, 1.08, 1.081], "mean_distance_from_C_to_its_3_nearest_C_Å": [1.523, 1.527, 1.528]}, "charge_0": {"direction": ["[1 -1 0]", null, "[1 1 0]"], "change_in_formation_energy_meV": [-118, 0, -56], "mean_distance_from_H_to_its_1_nearest_C_Å": [1.09, 1.09, 1.091], "mean_distance_from_C_to_its_3_nearest_C_Å": [1.563, 1.568, 1.57]}, "(+1/0)_above_the_valence_band_eV": [1.401, 1.472, 1.421]}}, "run_times": ["HSE06 relaxation and search for lower states of the perfect supercell, in the DFT code (256 atoms): 37 s on one H200.", "HSE06 relaxation and search for lower states, in the DFT code, 2 runs (257 atoms): 39 to 65 s each on one H100.", "HSE06 relaxations and searches for lower states under strain of the perfect supercell, in the DFT code, 3 runs (256 atoms): 50 to 97 s each on one H200.", "HSE06 relaxations and searches for lower states under strain of the perfect supercell, in the DFT code (256 atoms): 57 s on one H100.", "HSE06 relaxations and searches for lower states under strain, in the DFT code, 2 runs (257 atoms): 211 to 216 s each on one H100.", "DD-r²SCAN relaxation and search for lower states of the perfect supercell, in the DFT code (256 atoms): 44 s on one H200.", "DD-r²SCAN relaxation and search for lower states, in the DFT code, 2 runs (257 atoms): 42 to 45 s each on one H100.", "r²SCAN relaxation and search for lower states of the perfect supercell, in the DFT code (256 atoms): 160 s on 8 vCPUs (AMD EPYC).", "r²SCAN relaxation and search for lower states, in the DFT code, 2 runs (257 atoms): 235 to 356 s each on 8 vCPUs (AMD EPYC)."]}